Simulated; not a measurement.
{"formula": "La3Mg2Sb6", "space_group": "C2/m", "property": "orbital make-up of the electronic states", "method": {"name": "r²SCAN+rVV10, with Löwdin's projections of the states", "program": "our DFT code", "known_error": "In our tests on 61 crystals, our DFT code and VASP agreed within 0.05 eV on a centre and 1 point on a share nine times in ten, but another choice of orbitals often changes a share by 10 to 60% of itself, and typically moves a centre by 0.1 eV, or by 0.3 for an early metal's d and 0.7 for a metal's p."}, "notes": ["Our DFT code projects the states on free atoms' orbitals, made orthogonal by Löwdin's method, and our own script averages over energy, so counts and shares are approximate.", "A shell's centre is the mean energy of the middle 80% of its filled states, over all its element's atoms, and its marks are the means around their 10% and 90% points. Its count includes its share of the bonds, so a formally empty shell has one too.", "Energies are from the Fermi level, and states are counted down to −12 eV, or −17 for La 5d, Sb 5s and Sb 5p. A shell may have gaps between its marks, so its centre is a mean and needn't be a level. Weight in a distant band can pull a mark far out, and the centre too.", "Densities of states are of both spins, and are converged to about 5%, except beside narrow peaks and in dips. Those at the Fermi level are averaged over about 0.1 eV, so beside a steep edge they take in its tail.", "The rest of the states lies in shells that aren't named, such as most elements' outer s, or in no orbital, as between the atoms. Most metals' empty p shells aren't projected on, so their neighbours' counts and shares take in part of that weight.", "The d shell of La is wide enough to take in part of the neighbours' states, so its weight in the filled states and at the Fermi level can be too high.", "The f shell of La is empty in the free atom, so its count is mixed in from other states, and its weight in the filled states and at the Fermi level depends much on the projection.", "These states are calculated without spin–orbit coupling, which would split Sb 5p."], "structure": {"cell": {"a": 23.012, "b": 4.385, "c": 13.208, "beta": 101.02}, "sites": [["La", "4i", 0.109, 0, 0.866], ["La", "4i", 0.1103, 0, 0.541], ["La", "4i", 0.1119, 0, 0.2035], ["Mg", "4i", 0.2519, 0, 0.0975], ["Mg", "4i", 0.2521, 0, 0.4033], ["Sb", "2a", 0, 0, 0], ["Sb", "2d", 0, 0.5, 0.5], ["Sb", "4i", 0.0022, 0, 0.3342], ["Sb", "4i", 0.3295, 0, 0.6085], ["Sb", "4i", 0.33, 0, 0.9452], ["Sb", "4i", 0.3376, 0, 0.2785], ["Sb", "4i", 0.4981, 0, 0.8328]], "relaxed_in": "r²SCAN+rVV10", "starting_structure": "a guess, made by putting other elements into another crystal's structure, and relaxing or resizing it with learned potentials"}, "values": {"filled_shells": {"La 5d": {"electrons_per_atom": 2.1, "centre_eV": null, "lower_mark_eV": null, "upper_mark_eV": -1.2}, "La 4f": {"electrons_per_atom": 0.2, "centre_eV": -1.67, "lower_mark_eV": -4.7, "upper_mark_eV": -0.5}, "Sb 5s": {"electrons_per_atom": 1.6, "centre_eV": -9.28, "lower_mark_eV": -10.7, "upper_mark_eV": -6.2}, "Sb 5p": {"electrons_per_atom": 3.8, "centre_eV": -2.52, "lower_mark_eV": -4.7, "upper_mark_eV": -1.2}}, "states_at_the_fermi_level_per_eV_per_atom": 0.13, "mean_states_per_eV_per_atom_in_ranges_from_the_fermi_level": {"−1.5 to 0 eV": 0.39, "−0.3 to 0 eV": 0.13, "0 to 0.3 eV": 0.12, "0 to 1.5 eV": 0.46}, "shares_at_the_fermi_level_percent": {"Sb 5p": 55, "La 5d": 25, "La 4f": 9, "Sb 5s": 6, "the rest": 5}, "states_at_the_fermi_level_per_eV_per_atom_of_its_element": {"La 5d": 0.12, "La 4f": 0.04, "Sb 5s": 0.014, "Sb 5p": 0.13}}, "ground_state": {"method": "r²SCAN+rVV10", "program": "our DFT code", "energy_above_hull_meV_per_atom": 0, "magnetic_order": "none"}, "notes_on_the_results": {"notes": ["Part of La 5d lies far down, among the s bands, which pull its lower mark down to −8.3 eV, and can pull its centre too, which comes out at −2.86 eV, so neither is given as a value.", "Within 1.5 eV of the Fermi level the density of states, per eV and atom and averaged over about 0.1 eV, is highest (1.23) at the upper end of that range. Within 1.5 eV of the Fermi level it is lowest (0.071) at −0.70 eV."]}, "run_times": {"this_property": ["Our DFT code, r²SCAN+rVV10 single point with density of states (22 atoms, 192 k-points, 1,125-point k-mesh for the density of states): 6.6 min on 16 vCPUs (Intel Xeon)."]}}